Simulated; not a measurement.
{"property": "local vibrational modes of a defect", "host": "β-Si₃N₄", "formula": "Si3N4", "defect": "P on a site of N", "symbol": "P_N", "charge": "0", "space_group_of_the_host": "P6_3/m", "series": ["Local modes of an atom on a site of N in β-Si₃N₄", "Local modes of P_N in β-Si₃N₄, by charge", "Local modes of P_N(0) across hosts"], "method": "Every value is calculated by DFT, and not measured, in the plane-wave PAW program VASP 6.6.1, and is in the meta-GGA r²SCAN unless it's under another method's name. The cell has 84 sites, on the lattice of r²SCAN in our DFT code, with one mean-value k-point, a cutoff of 500 eV and the PAW files N_GW_new, P_GW and Si. Each run began with a rough one in PBEsol. The form and spin that it starts from were the lowest at this charge in HSE06, in a search of many sites, shapes and spins in our DFT code, in which this charge is stable for some Fermi levels. That leaves out states whose carrier spreads into the host's bands. Such a search misses a lower form in about 4% of cases. r²SCAN relaxed that start, and moved the light atom (P#1) by ±0.02 Å along three axes. The other force constants began as the perfect supercell's in r²SCAN, with guessed springs for new bonds. Those that a local mode needs were then calculated, by further moves along it, until at least 95% of it lay along calculated moves. That analysis is by our own code. To compare methods, the screened hybrid HSE06 and the GGAs PBEsol and RPBE were each set to relax the defect in that cell, and to move one light atom there along its stiffest axis. All keep that one lattice. Each method's own would change its values. There is no dispersion term, spin–orbit coupling, temperature or zero-point expansion of the lattice.", "lab_check": "For modes of heavier atoms, r²SCAN passed a check against 45 measured lines in semiconductors, with none in an oxide. It found no mode for one. Its harmonic values of the rest were 2.0% off on average and 9% at worst, and its changes between defects in one host were 8% off, with the right sign in 269 of the 270 that were over 3%. HSE06 was about 2% off, and PBEsol and RPBE 3 to 4% too low. Over both H and heavier atoms, 45 isotope shifts were 4.6% off. Most of the measured lines were read in abstracts, reviews and tables, and no mode in a gap of the host's bands was among them.", "known_error": "In 95 defects in oxides, nitrides and other crystals with wide gaps, a cell of about twice this size changed local modes by 0.5% on average and 2.6% at most, but for one that relaxed otherwise. A 2×2×2 k-mesh changed those of about 120 defects by 0.2% on average and 3% at most. Harder PAW files at 950 eV changed 115 defects' modes by 0.5% on average and 7% at most. Moving every atom changed three defects' by at most 0.2%. A mode near a band's edge can count as local in one cell and not in another, and one can be missed if it's weakly localised, above all in a gap, or if it lies mostly on a displaced neighbour. Under 1,000 cm⁻¹ HSE06's values, which come from its forces, are now and then rough. ", "definitions": "A local mode here lies outside the perfect crystal's phonon bands (over 1% above their top, or in a gap and 2.5% clear of them), and has at least 30% of its kinetic energy on the light atoms and their neighbours. The defect's other atoms may have modes of their own, which are given apart, and only where they were calculated and lie over 2% above the bands. The point group is that of the atoms within about 3 Å of the defect, to 0.05 Å. Modes that it makes degenerate are given as one, at their mean, since the cell's shape and its k-points can split them, and can lower the point group too. Wavenumbers are harmonic unless they're called anharmonic, and are for each element's commonest isotope. Whether a mode shows in infrared absorption or Raman scattering isn't calculated. A light atom's force constants and own wavenumbers are with every other atom held, along its three principal axes, and aren't lines of a spectrum. Its quartiles are those of the wavenumbers among which its kinetic energy along that axis is shared once all atoms move. Inside the host's bands these are rough, since they rest mostly on the perfect crystal's force constants, and are no sharp lines. A small v is a vacancy.", "structure_in_r²SCAN": {"shape": "One P lies 0.77 Å from a 3-fold site of N, with 3 Si at 2.08 to 2.10 Å.", "point_group": "C1, but within 0.15 Å of Cs", "atoms_Å": {"P#1": "0.000 0.000 0.000", "Si#2": "2.027 0.488 -0.002", "Si#3": "-0.611 -1.231 -1.592", "Si#4": "-0.624 -1.224 1.594"}, "largest_force_left_eV/Å": 0.009}, "electrons_in_r²SCAN": {"net_spin_μB": 0, "least_gap_within_one_spin_at_the_k_point_eV": 4.9, "energies_of_other_net_spins_above_it_unrelaxed_eV": {"2 μB": 4.68}}, "top_of_the_host's_phonon_bands_in_r²SCAN": "1121 cm⁻¹, from the force constants of a perfect cell of 168 sites. Those lack the long-range field of the longest longitudinal optical waves, which may lie higher, or in a gap. Without that field a gap among the optical bands can also close, and a mode in it then isn't listed.", "local_modes": "In r²SCAN none was found about P#1, whose motion is shared among the host's own modes, or only weakly localised.", "light_atoms_in_r²SCAN": [{"atom": "P#1", "neighbours_Å": {"Si#2": 2.085, "Si#3": 2.103, "Si#4": 2.105}, "principal_axes": [{"axis": "0.86 0.51 0.00", "force_constant_eV/Å²": 37.3, "own_wavenumber_cm⁻¹": 572, "quartiles_cm⁻¹": [290, 620, 720]}, {"axis": "-0.01 0.01 1.00", "force_constant_eV/Å²": 26.3, "own_wavenumber_cm⁻¹": 481, "quartiles_cm⁻¹": [250, 430, 620]}, {"axis": "0.51 -0.86 0.01", "force_constant_eV/Å²": 8.72, "own_wavenumber_cm⁻¹": 277, "quartiles_cm⁻¹": [170, 200, 260]}]}], "own_wavenumber_of_P#1_along_its_stiffest_axis": {"by_method_cm⁻¹": {"r²SCAN": 572, "HSE06": 570, "PBEsol": 542, "RPBE": 548}, "methods'_range_as_%_of_their_mean": 5.4}, "bonds_by_method_Å": {"mean from P#1 to Si#2, Si#3 and Si#4": {"r²SCAN": 2.097, "HSE06": 2.1, "PBEsol": 2.112, "RPBE": 2.111}}, "host_crystal": {"primitive_cell_Å": ["0.0000 0.0000 -2.9061", "3.8027 -6.5865 0.0000", "-7.6055 0.0000 0.0000"], "supercell_matrices": {"84 sites": [[2, 1, 0], [2, -1, -1], [-2, 0, -1]]}}, "run_times": ["r²SCAN relaxation, force constants and local modes, in VASP, in the small cell (84 atoms): 681 s on 16 vCPUs (AMD EPYC).", "HSE06 relaxation and displacements, in VASP, in the small cell (84 atoms): 813 s on 16 vCPUs (AMD EPYC).", "PBEsol relaxation and displacements, in VASP, in the small cell (84 atoms): 155 s on 16 vCPUs (AMD EPYC).", "RPBE relaxation and displacements, in VASP, in the small cell (84 atoms): 145 s on 16 vCPUs (AMD EPYC).", "r²SCAN single point at another spin, in VASP, in the small cell (84 atoms): 277 s on 16 vCPUs (Intel Xeon)."]}